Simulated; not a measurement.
{"material": "P6₃mc BeO(10-10) on R-3m LaCuO₂(01-12)", "family": "junctions of semiconductors and insulators", "design": {"substrate": "LaCuO2", "film": "BeO", "fit": 1}, "method": "One abrupt interface between two stoichiometric slabs in vacuum, at 0 K, with the film strained to the substrate. Indices are on the axes of each space group's standard setting. Each crystal was relaxed beforehand in r²SCAN+rVV10 in VASP. The learned potential PET-MAD ranked its faces and endings, and with D3 chose the arrangement, and but for magnetic metals and some other magnets set the film's thinning and inner displacements and each slab's far face, which DFT holds as they are. r²SCAN+rVV10 in our DFT code (PAW, 480 eV, dipole correction) relaxed up to 6 Å on each side of the interface, and the same atoms of each slab alone, for up to three pairs of endings. The values are those of the pair with the highest work of separation less the cost of its two cuts, which is the potential's less what the bare slabs gain in DFT. Band edges are those of the unstrained bulk crystals in HSE06, plus any spin–orbit shift from r²SCAN in VASP, lined up by the atoms' potentials in each slab's middle, and followed to the interface along any field there.", "check_against_measurements": {"summary": "The valence offsets were compared with published measurements on 103 pairs, whatever face was measured, and the conduction offsets on 40, many of them derived from measured gaps. They were 0.91 and 0.93 eV off (root mean square). Half of the valence offsets were within 0.38 eV, but 19 missed by over 1 eV, and the worst by 3.9 eV. Sorted afterwards, those with a face that is said to be made neutral by a partly filled plane, or with a warning of a field, did no better than predicting no change, and those with a gap of over 6 eV were about 1.2 eV off. The work and the dipole are unchecked. About a fifth of the library was added after this comparison: most of its magnets, ordered alloys and semimetals, every crystal of over 24 atoms, and those with Pr, Nd or a noble gas.", "properties": {"valence offset": {"bar": "missed, with a mean error in a change of 0.92 eV, against a bar of 0.35 and 1.76 for predicting no change", "least_change_taken_as_resolved": "0.95 eV"}, "conduction offset": {"bar": "missed, with a mean error in a change of 0.70 eV, against a bar of 0.35 and 1.42 for predicting no change", "least_change_taken_as_resolved": "0.95 eV"}}}, "known_limit": "Our DFT code often warns that a k-mesh, which is shifted off Γ, lacks the crystal's symmetry. For 107 bulk crystals with that warning, the HSE06 gaps were within 0.1 eV of VASP's. Its effect on the slabs is untested.", "warnings": ["Nothing tests how far the two crystals would react in time, or whether this interface could be grown. Other faces, endings or oxygen contents can give very different values."], "substrate": {"formula": "LaCuO2", "space_group": "R-3m", "lattice_lengths_A": [3.832, 3.832, 16.906], "face": "(01-12)", "cells_in_the_ending": 1, "outer_planes_before_relaxing": "O, LaCu at 0.7 Å, O at 1.3 Å", "on_the_relaxed_bare_face": "each element's outermost atom lies at a depth of 0.0 Å for O, 0.5 Å for La and 0.6 Å for Cu", "hse06_gap_eV": 3.82, "r2scan_rvv10_gap_without_spin_orbit_coupling_eV": 2.72, "spin_orbit_coupling_included": true, "bare_ionisation_energy_eV": 5.32, "bare_electron_affinity_eV": 1.51}, "film": {"formula": "BeO", "space_group": "P6_3mc", "lattice_lengths_A": [2.689, 2.689, 4.366], "face": "(10-10)", "cells_in_the_ending": 1, "outer_planes_before_relaxing": "BeO, BeO at 0.8 Å, BeO at 2.3 Å", "on_the_relaxed_bare_face": "each element's outermost atom lies at a depth of 0.0 Å for O and 0.2 Å for Be", "note": "The lattice lengths are the unstrained crystal's, and the bare levels the strained film's.", "hse06_gap_eV": 9.59, "r2scan_rvv10_gap_without_spin_orbit_coupling_eV": 8.51, "spin_orbit_coupling_included": false, "bare_ionisation_energy_eV": 8.49, "bare_electron_affinity_eV": -1.11}, "fit": "6 cells of BeO(10-10) on 3 of LaCuO₂(01-12), with [2-423] along [20-2-1], in 69.6 Å² and 240 atoms; the film is strained by +3.8% and −4.8% in the plane and +0.2% along its normal", "values": {"valence_offset_eV": -2.52, "conduction_offset_eV": 3.26, "work_of_separation_J_per_m2": 0.99, "shortest_distance_across_A": 1.61, "interface_dipole_eV": 0.65, "alignment": "straddling (type I), with the lower conduction edge in LaCuO₂ and the higher valence edge in LaCuO₂"}, "standard_errors": {}, "definitions": {"valence_offset_eV": "The film's valence edge less the substrate's.", "conduction_offset_eV": "The film's conduction edge less the substrate's.", "work_of_separation_J_per_m2": "The energy to part the interface into two relaxed slabs, with the film still strained.", "shortest_distance_across_A": "The shortest distance between an atom of the substrate and one of the film.", "interface_dipole_eV": "How far joining raises the film's levels against the substrate's, from where a common vacuum level puts them."}, "search": ["the learned potential PET-MAD, with D3's dispersion, relaxed 32 placings, and has a work of separation of 1.13 J/m² for this one", "LaCuO₂ ends, before relaxing and in one cell of its face, in O, LaCu at 0.7 Å, O at 1.3 Å", "BeO ends, before relaxing and in one cell of its face, in BeO, BeO at 0.8 Å, BeO at 2.3 Å"], "other_endings": [], "bonding": "shortest distance across 1.61 Å (Be–O, the film's atom first); contacts within 1.17 times their covalent radii and 0.7 Å of both atoms' shortest: Be–O 2.9 per nm² at 1.61–1.64 Å, O–La 5.7 per nm² at 2.61–3.05 Å, Be–La 2.9 per nm² at 2.99–3.10 Å", "structure": {"cell_A": [[3.832, 6.054, 0.0], [-7.664, 6.054, 0.0], [0.0, 0.0, 46.08]], "symbols": "O La Cu O O La Cu O O La Cu O O La Cu O O La Cu O O La Cu O O La Cu O O La Cu O O La Cu O O La Cu O O La Cu O O La Cu O O La Cu O O La Cu O O La Cu O O La Cu O O La Cu O O La Cu O Be O Be O Be O Be O Be O Be O Be O Be O Be O Be O Be O Be O Be O Be O Be O Be O Be O Be O Be O Be O Be O Be O Be O Be O Be O Be O Be O Be O Be O Be O Be O Be O Be O Be O Be O Be O Be O Be O Be O Be O Be O Be O Be O Be O Be O Be O Be O Be O Be O Be O Be O Be O Be O Be O Be O Be O Be O Be O Be O Be O Be O Be O Be O Be O Be O Be O Be O Be O Be O Be O Be O Be O Be O Be O Be O Be O Be O Be O Be O Be O Be O Be O Be O Be O", "substrate_atoms": 72, "positions_from_the_learned_potential_A": [[-3.83, 10.7, 6.59], [-5.74, 5.85, 7.07], [-3.83, 9.02, 7.17], [0.01, 7.3, 7.67], [-5.74, 5.86, 9.42], [-3.83, 7.24, 10.07], [-1.91, 10.24, 10.09], [-1.92, 8.56, 10.74], [-3.83, 7.12, 12.5], [-1.92, 8.47, 13.16], [-3.83, 11.5, 13.16], [-3.83, 3.77, 13.82], [-1.92, 8.33, 15.59], [-3.83, 9.68, 16.25], [-1.92, 6.66, 16.25], [-5.75, 4.98, 16.91], [-3.83, 9.63, 18.65], [-5.74, 4.94, 19.3], [-3.82, 7.94, 19.26], [-0.05, 6.19, 20.01], [-5.56, 4.86, 21.7], [-3.88, 6.43, 22.3], [-1.7, 9.15, 21.94], [-1.85, 7.41, 22.13], [0.0, 4.65, 6.59], [1.92, 5.85, 7.07], [0.01, 2.96, 7.17], [-3.83, 7.3, 7.67], [1.92, 5.86, 9.42], [0.0, 1.18, 10.07], [1.92, 4.19, 10.09], [-5.75, 8.56, 10.74], [0.0, 1.06, 12.5], [-5.75, 8.47, 13.16], [-0.0, 5.44, 13.16], [-3.83, 9.82, 13.82], [-5.75, 8.33, 15.59], [-0.0, 3.63, 16.25], [-5.75, 6.66, 16.25], [1.92, 4.98, 16.91], [0.01, 3.51, 18.68], [1.92, 4.97, 19.29], [0.05, 1.87, 19.44], [-3.81, 6.25, 19.89], [1.88, 4.74, 21.6], [-3.8, 11.87, 22.5], [1.68, 3.06, 22.14], [-6.12, 7.62, 23.1], [-3.83, 4.65, 6.59], [-1.91, 5.85, 7.07], [0.01, 9.02, 7.17], [0.01, 1.24, 7.67], [-1.91, 5.86, 9.42], [0.0, 7.24, 10.07], [-1.91, 4.19, 10.09], [-1.92, 2.51, 10.74], [0.0, 7.12, 12.5], [-1.92, 2.42, 13.16], [-3.83, 5.44, 13.16], [-0.0, 3.77, 13.82], [-1.92, 2.28, 15.59], [-3.83, 3.63, 16.25], [1.92, 6.66, 16.25], [-1.92, 4.98, 16.91], [-3.85, 3.49, 18.67], [-1.94, 4.77, 19.44], [-0.06, 7.89, 19.38], [0.04, 0.18, 20.08], [-2.03, 4.65, 21.9], [-0.04, 6.04, 22.38], [-1.94, 2.9, 22.47], [2.04, 7.17, 23.07], [1.69, 4.76, 39.25], [1.25, 6.17, 39.49], [-0.2, 6.14, 38.85], [-0.66, 7.7, 38.77], [0.44, 4.15, 37.15], [-0.03, 5.68, 37.19], [1.08, 6.65, 36.43], [0.61, 8.21, 36.43], [1.72, 4.65, 34.87], [1.24, 6.19, 34.87], [-0.2, 6.16, 34.09], [-0.67, 7.71, 34.09], [0.44, 4.14, 32.53], [-0.03, 5.69, 32.53], [1.08, 6.66, 31.76], [0.61, 8.21, 31.76], [1.72, 4.65, 30.2], [1.24, 6.19, 30.2], [-0.2, 6.16, 29.42], [-0.67, 7.71, 29.43], [0.46, 4.13, 27.87], [-0.02, 5.69, 27.87], [-1.48, 5.66, 27.2], [-1.96, 7.19, 27.1], [1.7, 4.64, 25.44], [1.27, 6.21, 25.55], [-0.23, 6.31, 25.31], [-0.66, 7.66, 24.83], [-0.87, 3.75, 39.25], [-1.31, 5.16, 39.49], [-2.75, 5.13, 38.85], [-3.21, 6.7, 38.77], [-2.11, 3.14, 37.15], [-2.59, 4.67, 37.19], [-1.47, 5.64, 36.43], [-1.94, 7.2, 36.43], [-0.83, 3.64, 34.87], [-1.31, 5.18, 34.87], [-2.75, 5.15, 34.09], [-3.23, 6.7, 34.09], [-2.11, 3.13, 32.53], [-2.59, 4.68, 32.53], [-1.47, 5.66, 31.76], [-1.95, 7.2, 31.76], [-0.83, 3.64, 30.2], [-1.31, 5.18, 30.2], [-2.75, 5.15, 29.42], [-3.23, 6.7, 29.43], [-2.09, 3.11, 27.87], [-2.59, 4.67, 27.87], [-4.05, 4.65, 27.18], [-4.51, 6.18, 27.1], [-0.77, 3.62, 25.5], [-1.28, 5.2, 25.6], [-2.76, 5.17, 25.14], [-3.24, 6.58, 24.77], [-7.26, 5.77, 39.25], [-0.03, 1.13, 39.49], [2.36, 7.15, 38.85], [-1.93, 2.66, 38.77], [3.0, 5.16, 37.15], [2.52, 6.69, 37.19], [-0.19, 1.61, 36.43], [-0.67, 3.16, 36.43], [-3.39, 11.71, 34.87], [-0.03, 1.15, 34.87], [2.36, 7.17, 34.09], [-1.95, 2.66, 34.09], [3.0, 5.15, 32.53], [2.52, 6.7, 32.53], [-0.2, 1.62, 31.76], [-0.67, 3.17, 31.76], [-3.39, 11.71, 30.2], [-0.03, 1.15, 30.2], [2.36, 7.17, 29.42], [-1.95, 2.66, 29.43], [2.99, 5.15, 27.86], [2.55, 6.7, 27.86], [1.14, 6.69, 27.14], [0.6, 8.2, 27.13], [-3.41, 11.74, 25.52], [-0.05, 1.16, 25.4], [-1.56, 1.31, 24.67], [-1.98, 2.8, 24.89], [-2.15, 7.79, 39.25], [-2.58, 9.2, 39.49], [-4.03, 9.17, 38.85], [-4.49, 10.73, 38.77], [-3.39, 7.18, 37.15], [-3.87, 8.71, 37.19], [-2.75, 9.68, 36.43], [-3.22, 11.23, 36.43], [-2.11, 7.67, 34.87], [-2.59, 9.22, 34.87], [-4.03, 9.19, 34.09], [-4.5, 10.73, 34.09], [-3.39, 7.17, 32.53], [-3.87, 8.72, 32.53], [-2.75, 9.69, 31.76], [-3.23, 11.24, 31.76], [-2.11, 7.67, 30.2], [-2.59, 9.22, 30.2], [-4.03, 9.19, 29.42], [-4.5, 10.73, 29.43], [-3.4, 7.17, 27.88], [-3.88, 8.71, 27.86], [-5.34, 8.68, 27.1], [1.89, 4.18, 27.07], [-2.12, 7.63, 25.47], [-2.6, 9.18, 25.53], [-4.09, 9.3, 25.08], [-4.48, 10.72, 24.74], [-4.7, 6.78, 39.25], [-5.14, 8.19, 39.49], [1.08, 2.1, 38.85], [0.62, 3.67, 38.77], [-5.94, 6.17, 37.15], [-6.42, 7.7, 37.19], [-5.3, 8.67, 36.43], [1.89, 4.17, 36.43], [-4.67, 6.66, 34.87], [-5.14, 8.21, 34.87], [1.08, 2.12, 34.09], [0.61, 3.67, 34.09], [-5.94, 6.16, 32.53], [-6.42, 7.71, 32.53], [-5.3, 8.68, 31.76], [1.88, 4.18, 31.76], [-4.67, 6.66, 30.2], [-5.14, 8.21, 30.2], [1.08, 2.12, 29.42], [0.61, 3.67, 29.43], [-5.95, 6.17, 27.88], [-6.42, 7.7, 27.84], [-0.19, 1.64, 27.03], [-0.65, 3.17, 27.11], [-4.7, 6.64, 25.51], [-5.12, 8.2, 25.52], [1.12, 2.18, 24.58], [0.62, 3.7, 24.71], [-3.42, 2.74, 39.25], [-3.86, 4.15, 39.49], [-1.48, 10.18, 38.85], [-5.77, 5.69, 38.77], [-0.83, 8.19, 37.15], [-1.31, 9.72, 37.19], [-4.03, 4.64, 36.43], [-4.5, 6.19, 36.43], [0.44, 8.68, 34.87], [-3.87, 4.18, 34.87], [-1.47, 10.2, 34.09], [-5.78, 5.69, 34.09], [-0.83, 8.18, 32.53], [-1.31, 9.72, 32.53], [-4.03, 4.65, 31.76], [-4.5, 6.19, 31.76], [0.44, 8.68, 30.2], [-3.87, 4.18, 30.2], [-1.47, 10.2, 29.42], [-5.78, 5.69, 29.43], [-0.83, 8.16, 27.88], [-1.32, 9.71, 27.87], [-2.77, 9.69, 27.16], [-3.23, 11.23, 27.09], [0.45, 8.68, 25.54], [-3.9, 4.16, 25.58], [-1.53, 10.26, 25.08], [-5.79, 5.61, 24.79]], "relaxed_positions_A": [[-3.83, 10.7, 6.59], [-5.74, 5.85, 7.07], [-3.83, 9.02, 7.17], [0.01, 7.3, 7.67], [-5.74, 5.86, 9.42], [-3.83, 7.24, 10.07], [-1.91, 10.24, 10.09], [-1.92, 8.56, 10.74], [-3.83, 7.12, 12.5], [-1.92, 8.47, 13.16], [-3.83, 11.5, 13.16], [-3.83, 3.77, 13.82], [-1.92, 8.33, 15.59], [-3.83, 9.68, 16.25], [-1.92, 6.66, 16.25], [-5.75, 4.98, 16.91], [-3.82, 9.62, 18.67], [-5.74, 4.95, 19.29], [-3.79, 7.94, 19.27], [-0.06, 6.18, 20.02], [-5.56, 4.89, 21.73], [-3.87, 6.43, 22.3], [-1.75, 9.19, 22.01], [-1.85, 7.46, 22.21], [0.0, 4.65, 6.59], [1.92, 5.85, 7.07], [0.01, 2.96, 7.17], [-3.83, 7.3, 7.67], [1.92, 5.86, 9.42], [0.0, 1.18, 10.07], [1.92, 4.19, 10.09], [-5.75, 8.56, 10.74], [0.0, 1.06, 12.5], [-5.75, 8.47, 13.16], [0.0, 5.44, 13.16], [-3.83, 9.82, 13.82], [-5.75, 8.33, 15.59], [0.0, 3.63, 16.25], [-5.75, 6.66, 16.25], [1.92, 4.98, 16.91], [0.02, 3.5, 18.7], [1.92, 4.95, 19.29], [0.05, 1.86, 19.45], [-3.78, 6.25, 19.9], [1.88, 4.75, 21.63], [-3.8, 11.91, 22.49], [1.69, 3.08, 22.22], [-6.1, 7.63, 23.17], [-3.83, 4.65, 6.59], [-1.91, 5.85, 7.07], [0.01, 9.02, 7.17], [0.01, 1.24, 7.67], [-1.91, 5.86, 9.42], [0.0, 7.24, 10.07], [-1.91, 4.19, 10.09], [-1.92, 2.51, 10.74], [0.0, 7.12, 12.5], [-1.92, 2.42, 13.16], [-3.83, 5.44, 13.16], [0.0, 3.77, 13.82], [-1.92, 2.28, 15.59], [-3.83, 3.63, 16.25], [1.92, 6.66, 16.25], [-1.92, 4.98, 16.91], [-3.87, 3.48, 18.69], [-1.94, 4.73, 19.43], [-0.08, 7.87, 19.37], [0.04, 0.18, 20.1], [-2.04, 4.67, 21.98], [-0.04, 6.09, 22.36], [-1.93, 2.93, 22.52], [2.04, 7.19, 23.13], [1.69, 4.75, 39.33], [1.25, 6.16, 39.56], [-0.2, 6.13, 38.92], [-0.65, 7.69, 38.84], [0.44, 4.14, 37.23], [-0.03, 5.67, 37.26], [1.08, 6.64, 36.51], [0.61, 8.2, 36.5], [1.72, 4.63, 34.94], [1.24, 6.18, 34.94], [-0.19, 6.15, 34.17], [-0.67, 7.69, 34.17], [0.45, 4.13, 32.61], [-0.03, 5.68, 32.61], [1.08, 6.65, 31.83], [0.61, 8.2, 31.83], [1.72, 4.63, 30.27], [1.24, 6.18, 30.27], [-0.19, 6.15, 29.5], [-0.67, 7.69, 29.5], [0.46, 4.12, 27.93], [-0.02, 5.68, 27.95], [-1.48, 5.64, 27.26], [-1.96, 7.18, 27.18], [1.71, 4.63, 25.49], [1.28, 6.2, 25.62], [-0.22, 6.29, 25.33], [-0.65, 7.65, 24.9], [-0.87, 3.74, 39.33], [-1.31, 5.15, 39.56], [-2.75, 5.12, 38.92], [-3.21, 6.68, 38.84], [-2.11, 3.13, 37.23], [-2.59, 4.66, 37.26], [-1.47, 5.63, 36.51], [-1.94, 7.19, 36.5], [-0.83, 3.63, 34.94], [-1.31, 5.17, 34.94], [-2.75, 5.14, 34.17], [-3.22, 6.69, 34.17], [-2.11, 3.12, 32.61], [-2.59, 4.67, 32.61], [-1.47, 5.64, 31.83], [-1.95, 7.19, 31.83], [-0.83, 3.63, 30.27], [-1.31, 5.17, 30.27], [-2.75, 5.14, 29.5], [-3.22, 6.69, 29.5], [-2.09, 3.1, 27.93], [-2.59, 4.66, 27.95], [-4.05, 4.64, 27.23], [-4.51, 6.17, 27.17], [-0.77, 3.61, 25.57], [-1.28, 5.19, 25.67], [-2.76, 5.15, 25.16], [-3.23, 6.57, 24.83], [-7.25, 5.76, 39.33], [-0.03, 1.12, 39.56], [2.36, 7.14, 38.92], [-1.93, 2.65, 38.84], [3.0, 5.15, 37.23], [2.52, 6.68, 37.26], [-0.19, 1.6, 36.51], [-0.67, 3.15, 36.5], [-3.39, 11.7, 34.94], [-0.03, 1.14, 34.94], [2.36, 7.16, 34.17], [-1.95, 2.65, 34.17], [3.0, 5.14, 32.61], [2.52, 6.69, 32.61], [-0.19, 1.61, 31.83], [-0.67, 3.15, 31.83], [-3.39, 11.7, 30.27], [-0.03, 1.14, 30.27], [2.36, 7.16, 29.5], [-1.95, 2.65, 29.5], [3.0, 5.13, 27.92], [2.55, 6.69, 27.93], [1.14, 6.67, 27.2], [0.6, 8.19, 27.21], [-3.41, 11.73, 25.56], [-0.04, 1.16, 25.47], [-1.55, 1.31, 24.72], [-1.97, 2.79, 24.98], [-2.14, 7.78, 39.33], [-2.58, 9.19, 39.56], [-4.03, 9.16, 38.92], [-4.49, 10.72, 38.84], [-3.39, 7.17, 37.23], [-3.86, 8.7, 37.26], [-2.75, 9.67, 36.51], [-3.22, 11.22, 36.5], [-2.11, 7.66, 34.94], [-2.59, 9.21, 34.94], [-4.03, 9.17, 34.17], [-4.5, 10.72, 34.17], [-3.39, 7.16, 32.61], [-3.86, 8.7, 32.61], [-2.75, 9.68, 31.83], [-3.22, 11.23, 31.83], [-2.11, 7.66, 30.27], [-2.59, 9.21, 30.27], [-4.03, 9.17, 29.5], [-4.5, 10.72, 29.5], [-3.4, 7.15, 27.93], [-3.87, 8.7, 27.94], [-5.33, 8.67, 27.16], [1.89, 4.16, 27.15], [-2.12, 7.61, 25.51], [-2.6, 9.17, 25.59], [-4.08, 9.28, 25.1], [-4.48, 10.71, 24.8], [-4.7, 6.77, 39.33], [-5.14, 8.18, 39.56], [1.08, 2.09, 38.92], [0.62, 3.66, 38.84], [-5.94, 6.16, 37.23], [-6.42, 7.69, 37.26], [-5.3, 8.66, 36.51], [1.89, 4.16, 36.5], [-4.66, 6.65, 34.94], [-5.14, 8.2, 34.94], [1.08, 2.11, 34.17], [0.61, 3.66, 34.17], [-5.94, 6.15, 32.61], [-6.42, 7.69, 32.61], [-5.3, 8.67, 31.83], [1.88, 4.16, 31.83], [-4.66, 6.65, 30.27], [-5.14, 8.2, 30.27], [1.08, 2.11, 29.5], [0.61, 3.66, 29.5], [-5.95, 6.15, 27.93], [-6.42, 7.69, 27.92], [-0.18, 1.62, 27.09], [-0.64, 3.16, 27.18], [-4.7, 6.62, 25.55], [-5.11, 8.19, 25.59], [1.13, 2.17, 24.64], [0.63, 3.68, 24.8], [-3.42, 2.73, 39.33], [-3.86, 4.14, 39.56], [-1.47, 10.16, 38.92], [-5.76, 5.67, 38.84], [-0.83, 8.18, 37.23], [-1.31, 9.71, 37.26], [-4.02, 4.62, 36.51], [-4.5, 6.18, 36.5], [0.45, 8.67, 34.94], [-3.86, 4.16, 34.94], [-1.47, 10.18, 34.17], [-5.78, 5.68, 34.17], [-0.83, 8.17, 32.61], [-1.31, 9.71, 32.61], [-4.03, 4.63, 31.83], [-4.5, 6.18, 31.83], [0.45, 8.67, 30.27], [-3.86, 4.16, 30.27], [-1.47, 10.18, 29.5], [-5.78, 5.68, 29.5], [-0.83, 8.15, 27.94], [-1.32, 9.7, 27.95], [-2.77, 9.68, 27.22], [-3.23, 11.22, 27.16], [0.45, 8.66, 25.6], [-3.9, 4.15, 25.64], [-1.53, 10.25, 25.1], [-5.79, 5.61, 24.86]], "largest_force_eV_per_A": 0.051}, "run_times": ["structure search with the learned potential PET-MAD and D3 (240 atoms): 471 s on 16 vCPUs (AMD EPYC).", "r²SCAN+rVV10 potentials and edges of a bulk crystal in our DFT code, 2 runs (4 atoms): 3 to 9 s each on 16 vCPUs (AMD EPYC, Intel Xeon).", "HSE06 band edges of a bulk crystal in our DFT code, 2 runs (4 atoms): 4 to 7 s each on 16 vCPUs (AMD EPYC).", "r²SCAN+rVV10 relaxation of a slab in our DFT code, 3 runs (72 to 240 atoms): 46 to 562 s each on 16 vCPUs (AMD EPYC, Intel Xeon).", "r²SCAN+rVV10 single point of a slab in our DFT code, 3 runs (72 to 240 atoms): 39 to 230 s each on 16 vCPUs (AMD EPYC, Intel Xeon)."]}